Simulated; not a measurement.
{"formula": "Mg31ZnO32", "space_group": "Pm-3m", "property": "phonon spectrum", "method": {"name": "harmonic phonons by finite displacements in r²SCAN", "program": "The DFT code for the forces and phonopy 4.13 for the interpolation, with our own scripts for the force constants and sums", "known_error": "In our tests of r²SCAN on insulators without moments, the highest optical frequency at Γ, without any longitudinal shift, was typically 1.3% from the measured one (91 crystals) and the entropy at 298 K 1.2% (62), with nine in ten within about 6 and 4%, but one soft polar mode was 30% too low."}, "notes": ["The force constants are from frozen waves at 4 distinct wavevectors, on a superlattice that is at least 16 Å across.", "The LO–TO splitting is from Born charges and ε∞ found by perturbation theory with r²SCAN.", "The optical frequencies at Γ are without the shift of the longitudinal modes.", "The sums over the modes are given whether or not the crystal survives to each temperature, and leave out anharmonicity and thermal expansion.", "But for a few atoms, the crystal's cell is nearly 32 copies of a smaller one.", "The smaller cell's bands and phonon branches are folded into this one's zone, so a gap may be direct, or a state or mode lie at Γ, only by that folding.", "An instability between the calculated wavevectors could be missed, as could a weak one to a uniform strain.", "The Debye temperature is that of a Debye spectrum with the same mean frequency, and can lie far from the usual one, which rests on the sound waves.", "The dispersion's lines are in the reciprocal axes of the conventional cell, and run from Γ up to the wave that doubles the primitive cell. A point with * is interpolated, which is least sure for the lowest branches, and can make a real mode imaginary. At ζ = 0 the longitudinal modes have their shift for that direction. Only the lowest and the highest modes are listed, and … stands for the rest.", "The remaining notes are on the crystal's structure and ground state.", "The gap in r²SCAN is typically 20 to 30% too narrow, by our tests."], "values": {"has_imaginary_modes": false, "highest_frequency_cm-1": 715, "optical_frequencies_at_gamma_cm-1": [166, 166, 166, 219, 219, 219, 220, 220, 220, 222, 222, 222, 236, 236, 236, 265, 265, 266, 266, 266, 267, 267, 267, 267, 272, 272, 272, 277, 277, 277, 278, 278, 289, 289, 289, 293, 293, 293, 309, 309, 309, 321, 321, 321, 324, 324, 325, 325, 325, 325, 325, 325, 327, 327, 327, 328, 342, 342, 342, 343, 343, 349, 357, 357, 365, 365, 365, 365, 365, 365, 366, 366, 366, 372, 372, 374, 374, 374, 375, 375, 375, 377, 377, 377, 377, 379, 379, 379, 379, 379, 379, 380, 380, 380, 396, 396, 396, 408, 408, 408, 414, 414, 415, 415, 415, 415, 415, 415, 420, 421, 421, 421, 421, 421, 421, 422, 422, 422, 422, 422, 422, 425, 425, 425, 445, 445, 445, 447, 447, 448, 448, 448, 449, 449, 449, 450, 459, 459, 459, 461, 461, 461, 461, 462, 462, 462, 462, 462, 502, 502, 502, 503, 503, 503, 504, 504, 504, 505, 505, 505, 542, 542, 542, 551, 556, 556, 556, 578, 578, 578, 583, 589, 589, 589, 594, 594, 594, 595, 595, 595, 597, 597, 597, 626, 626, 626, 630, 631, 631], "highest_longitudinal_frequency_at_gamma_cm-1": 715, "frequencies_at_zone_boundary_cm-1": {"X": [118, 118, 124, 124, 157, 178, 179, 179, 189, 230, 231, 231, 231, 231, 235, 235, 254, 256, 259, 259, 261, 261, 261, 264, 264, 271, 271, 272, 272, 272, 272, 275, 275, 277, 277, 287, 287, 290, 290, 291, 291, 292, 298, 298, 299, 303, 303, 306, 306, 306, 314, 319, 319, 320, 320, 321, 326, 326, 345, 345, 350, 356, 360, 360, 360, 363, 363, 364, 364, 365, 365, 365, 366, 366, 366, 370, 370, 370, 370, 370, 371, 372, 384, 392, 392, 392, 394, 395, 395, 395, 400, 402, 402, 404, 404, 404, 405, 406, 407, 407, 407, 407, 407, 408, 408, 409, 409, 409, 409, 409, 409, 410, 410, 412, 414, 414, 418, 422, 422, 424, 424, 425, 425, 426, 431, 432, 432, 432, 432, 433, 433, 433, 440, 440, 441, 441, 448, 449, 450, 451, 464, 464, 464, 464, 479, 479, 479, 484, 484, 486, 486, 489, 489, 490, 490, 492, 492, 492, 492, 492, 529, 532, 532, 534, 534, 534, 535, 537, 540, 540, 543, 543, 567, 572, 593, 593, 597, 598, 599, 599, 600, 603, 625, 625, 629, 631, 631, 632, 632, 633, 687, 694], "M": [139, 139, 145, 149, 149, 178, 178, 180, 183, 183, 208, 242, 243, 243, 244, 244, 245, 250, 250, 255, 255, 258, 258, 258, 259, 259, 259, 260, 269, 271, 271, 292, 292, 292, 292, 294, 294, 294, 294, 294, 294, 295, 295, 295, 295, 295, 297, 297, 304, 307, 309, 309, 311, 311, 311, 311, 320, 320, 330, 330, 331, 331, 332, 332, 371, 371, 380, 382, 385, 385, 386, 386, 389, 390, 390, 390, 390, 392, 392, 392, 393, 393, 395, 395, 395, 396, 396, 396, 397, 397, 397, 398, 398, 398, 398, 399, 400, 402, 402, 402, 406, 406, 408, 412, 412, 412, 412, 412, 413, 413, 414, 415, 417, 417, 418, 418, 418, 419, 419, 419, 420, 420, 420, 423, 428, 428, 430, 431, 431, 431, 431, 432, 438, 438, 439, 439, 439, 439, 440, 440, 453, 454, 454, 454, 455, 456, 456, 456, 478, 478, 481, 488, 488, 488, 489, 489, 494, 495, 495, 497, 524, 528, 528, 528, 550, 550, 551, 551, 551, 552, 553, 557, 558, 558, 564, 565, 565, 565, 566, 567, 622, 630, 630, 632, 632, 633, 634, 635, 682, 682, 687, 689], "R": [150, 150, 150, 179, 179, 183, 183, 183, 184, 184, 184, 185, 185, 185, 185, 185, 220, 220, 220, 279, 279, 279, 282, 282, 282, 282, 282, 284, 284, 284, 284, 284, 284, 284, 284, 284, 284, 284, 284, 286, 308, 308, 308, 326, 326, 326, 329, 329, 329, 329, 329, 330, 330, 330, 330, 331, 331, 331, 331, 331, 331, 331, 332, 332, 332, 332, 332, 332, 332, 332, 333, 339, 380, 380, 380, 388, 388, 388, 389, 389, 389, 389, 389, 389, 389, 389, 390, 390, 409, 409, 409, 410, 410, 410, 411, 411, 412, 412, 412, 413, 413, 413, 413, 413, 413, 413, 413, 413, 413, 413, 414, 414, 418, 418, 418, 438, 438, 438, 438, 439, 439, 439, 439, 439, 439, 439, 439, 439, 439, 440, 440, 440, 440, 440, 440, 440, 448, 448, 448, 452, 452, 452, 452, 452, 452, 454, 454, 454, 454, 454, 454, 455, 455, 455, 455, 455, 455, 455, 455, 460, 554, 554, 554, 560, 560, 560, 564, 564, 564, 564, 564, 564, 564, 564, 564, 565, 565, 565, 565, 565, 565, 565, 565, 572, 676, 676, 676, 683, 683, 683, 684, 685]}, "dispersion_cm-1": {"(ζ, 0, 0)": {"ζ = 0": [0, 0, 0, 166, 166, 167, 219, 219, 219, 220, 220, 220, 222, 222, 222, 236, 236, 237, 265, 265, 266, 266, 266, 267, 267, 267, 267, 272, 272, 272, 277, 277, 277, 278, 278, "…", 626, 626, 626, 630, 631, 631, 715], "ζ = 1/4*": [63, 63, 89, 160, 160, 168, 189, 189, 223, 223, 223, 230, 233, 233, 238, 238, 247, 249, 249, 255, 257, 257, "…", 629, 629, 632, 633, 662, 709], "ζ = 1/2": [118, 118, 124, 124, 157, 178, 179, 179, 189, 230, 231, 231, 231, 231, 235, 235, 254, 256, 259, 259, 261, "…", 632, 632, 633, 687, 694]}, "(ζ, ζ, 0)": {"ζ = 0": [0, 0, 0, 166, 166, 167, 219, 219, 219, 220, 220, 220, 222, 222, 222, 236, 236, 237, 265, 265, 266, 266, 266, 267, 267, 267, 267, 272, 272, 272, 277, 277, 277, 278, 278, "…", 626, 626, 626, 630, 631, 631, 715], "ζ = 1/4*": [73, 89, 133, 161, 162, 165, 182, 189, 195, 205, 218, 226, 234, 237, 240, "…", 635, 647, 663, 666, 707], "ζ = 1/2": [139, 139, 145, 149, 149, 178, 178, 180, 183, 183, 208, 242, 243, 243, 244, 244, 245, 250, 250, 255, 255, "…", 634, 635, 682, 682, 687, 689]}, "(ζ, ζ, ζ)": {"ζ = 0": [0, 0, 0, 166, 166, 167, 219, 219, 219, 220, 220, 220, 222, 222, 222, 236, 236, 237, 265, 265, 266, 266, 266, 267, 267, 267, 267, 272, 272, 272, 277, 277, 277, 278, 278, "…", 626, 626, 626, 630, 631, 631, 715], "ζ = 1/4*": [95, 95, 153, 163, 163, 176, 188, 189, 189, 197, 197, 211, 220, 227, 227, 249, 249, 252, 252, 252, 257, 262, 262, "…", 648, 648, 649, 666, 666, 669, 707], "ζ = 1/2": [150, 150, 150, 179, 179, 183, 183, 183, 184, 184, 184, 185, 185, 185, 185, 185, 220, 220, 220, 279, 279, 279, 281, 281, 282, 282, 282, 284, 284, 284, 284, 284, 284, 284, 284, 284, 284, 284, 284, 286, 308, 308, 308, "…", 572, 676, 676, 676, 683, 683, 683, 684, 685]}}, "density_of_states": {"bin_width_cm-1": 40, "percent_of_modes": [0, 0, 1, 1, 3, 3, 8, 12, 6, 14, 21, 9, 4, 6, 5, 3, 2, 1]}, "mean_frequency_cm-1": 398, "mean_frequency_by_element_cm-1": {"Mg": 352, "Zn": 185, "O": 449}, "debye_temperature_of_the_mean_frequency_K": 763, "widest_gap_cm-1": 0, "zero_point_energy_meV_per_atom": 73.9, "vibrational_free_energy_meV_per_atom": {"50 K": 74, "100 K": 74, "200 K": 69, "298 K": 59, "600 K": -9, "1000 K": -154}, "vibrational_entropy_J_per_K_mol_atoms": {"50 K": 0.1, "100 K": 1.4, "200 K": 7.3, "298 K": 13.7, "600 K": 28.4, "1000 K": 40.5}, "isochoric_heat_capacity_J_per_K_mol_atoms": {"50 K": 0.5, "100 K": 4.1, "200 K": 13.4, "298 K": 18.4, "600 K": 23.0, "1000 K": 24.2}, "isochoric_specific_heat_at_298_K_J_per_g_K": 0.883, "mean_on_site_force_constant_N_per_m": {"Mg": 193, "Zn": 154, "O": 200}, "rms_displacement_along_one_axis_at_298_K_Å": {"Mg": 0.063, "Zn": 0.066, "O": 0.063}, "rms_displacement_along_one_axis_at_0_K_Å": {"Mg": 0.047, "Zn": 0.039, "O": 0.051}}, "structure": {"cell": {"a": 8.413}, "sites": [["Mg", "1a", 0, 0, 0], ["Mg", "3c", 0, 0.5, 0.5], ["Mg", "3d", 0.5, 0, 0], ["Mg", "12i", 0, 0.2501, 0.2501], ["Mg", "12j", 0.5, 0.2501, 0.2501], ["Zn", "1b", 0.5, 0.5, 0.5], ["O", "6e", 0.2499, 0, 0], ["O", "6f", 0.2472, 0.5, 0.5], ["O", "8g", 0.2502, 0.2502, 0.2502], ["O", "12h", 0.2498, 0.5, 0]], "relaxed_in": "r²SCAN", "starting_structure": "a guess, made by putting other elements into another crystal's structure, and relaxing or resizing it with learned potentials"}, "ground_state": {"method": "r²SCAN", "program": "dft", "energy_above_hull_meV_per_atom": 3, "magnetic_order": "none"}, "notes_on_the_results": {"notes": ["The zone's boundary is listed only where a wave doubles the cell. The softest mode there has 47% of its kinetic energy on Mg, 29% on O and 24% on Zn, and moves the atoms mostly across the wavevector. Zn moves furthest.", "The spectrum has no gap wider than 6 cm⁻¹."]}, "run_times": {"this_property": ["r²SCAN single point (64 atoms, 16 k-points): 32 s on 4 vCPUs (AMD EPYC).", "r²SCAN single point, 53 runs: from 16 s (64 atoms, 16 k-points) to 46 s (128 atoms, 8 k-points) on 16 vCPUs (AMD EPYC), summing to 29 min.", "r²SCAN DFPT permittivity and Born charges with their ground state (64 atoms, 3×3×3 k-mesh, further k-points of its own for the field's response): 41 s on 16 vCPUs (AMD EPYC).", "phonopy, phonon spectrum and thermal properties from given force constants (64 atoms): 15 s on 4 vCPUs (Intel Xeon).", "phonopy, phonon density of states from given force constants (64 atoms): 3 s on 4 vCPUs (Intel Xeon).", "phonopy, phonon dispersion from given force constants (64 atoms): 4 s on 4 vCPUs (Intel Xeon).", "Together these used 8.1 vCPU-hours."]}}